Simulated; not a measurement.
{"material": "amorphous Si₅₂Y₂₅Sr₂₃ oxynitride with 5% N", "family": "silicate, aluminate and oxynitride glasses", "design": {"Al": 0, "Mg": 0, "Sr": 23, "La": 0, "Y": 25, "Sc": 0, "Ta": 0, "Ti": 0, "nitrogen": 5}, "nominal_atomic_percent": {"Si": 19.96, "Y": 9.6, "Sr": 8.83, "O": 58.53, "N": 3.08}, "method": "One small cell of this glass, which a learned potential quenched from the melt. r²SCAN in the DFT code relaxed the atoms without spin, in a cell whose volume the potential had set, and HSE06 was run on the result. A gap lies between a cell's highest filled and lowest empty levels at Γ, so tail and defect states count. The formation energy is from the elements' crystals and O₂ and N₂ molecules, with no correction. The quench is many orders of magnitude faster than any real melt's, and the glass has no hydrogen or pores, so a deposited film may be denser or lighter. This composition may crystallise, unmix or lose nitrogen when it is really melted.", "check_against_measurements": "None of these values has been checked against measurements.", "atoms_in_the_cell": {"N": 2, "O": 48, "Si": 16, "Sr": 7, "Y": 8}, "shows_crystalline_order": false, "formation_energy_ev_per_atom": -3.201, "r2scan_gap_ev": 4.033, "hse06_gap_ev": 4.966, "relaxation": {"converged": true, "steps": 7, "energy_change_ev": -0.115, "largest_force_left_ev_per_angstrom": 0.036}, "structure_from_the_learned_potential": {"cubic_cell_side_angstrom": 10.508, "positions_angstrom": {"N": [[3.263, 1.253, 8.596], [2.16, 6.849, 9.106]], "O": [[3.421, 4.936, 0.268], [1.679, 4.02, 9.017], [2.953, 6.478, 2.133], [0.24, 6.6, 6.515], [4.746, 8.362, 4.979], [6.966, 7.048, 5.456], [5.87, 0.372, 8.542], [0.649, 3.865, 6.397], [4.597, 0.316, 3.854], [1.982, 0.664, 0.55], [6.186, 6.477, 0.986], [4.443, 5.629, 5.16], [3.714, 3.075, 5.087], [5.165, 2.7, 7.462], [6.449, 9.542, 0.969], [5.184, 2.342, 10.2], [1.776, 9.453, 9.058], [9.291, 3.511, 9.51], [9.023, 6.266, 9.644], [3.084, 8.922, 2.967], [2.372, 4.756, 3.638], [7.245, 2.766, 1.527], [4.858, 4.486, 2.857], [9.442, 5.048, 4.851], [7.698, 5.284, 3.05], [3.723, 4.998, 7.959], [0.762, 0.305, 3.94], [8.132, 0.992, 7.293], [2.34, 3.152, 1.773], [0.072, 9.443, 6.213], [4.054, 8.664, 10.235], [1.65, 8.381, 0.856], [7.885, 0.459, 2.765], [8.913, 4.77, 7.371], [0.558, 1.325, 9.098], [6.953, 3.967, 5.336], [6.594, 9.619, 6.352], [1.154, 1.397, 6.258], [5.355, 7.432, 7.489], [8.664, 2.807, 3.757], [2.621, 9.702, 5.484], [9.151, 9.216, 1.196], [7.773, 9.057, 8.643], [0.802, 5.058, 1.372], [7.561, 8.278, 3.031], [0.628, 7.845, 3.076], [9.895, 1.798, 1.705], [6.889, 4.812, 9.041]], "Si": [[1.099, 10.448, 5.51], [8.085, 4.298, 4.247], [4.89, 1.698, 8.75], [7.72, 9.497, 1.959], [3.89, 4.424, 4.19], [10.158, 5.133, 6.339], [2.541, 8.235, 9.934], [2.723, 5.267, 9.285], [3.776, 9.554, 4.325], [2.389, 4.844, 1.842], [2.053, 7.77, 2.352], [1.987, 0.558, 9.405], [8.376, 1.985, 2.317], [5.966, 8.104, 6.135], [8.532, 4.873, 9.011], [7.19, 10.282, 7.785]], "Sr": [[9.35, 6.558, 1.518], [4.467, 0.569, 1.319], [6.05, 1.631, 5.31], [10.145, 8.169, 8.436], [0.897, 2.831, 3.948], [9.314, 7.925, 4.831], [2.799, 7.079, 6.595]], "Y": [[5.782, 4.962, 7.021], [0.44, 10.234, 1.88], [0.693, 3.03, 0.249], [6.095, 7.98, 9.917], [5.947, 6.612, 3.24], [5.786, 4.235, 0.712], [9.861, 2.249, 7.616], [2.731, 2.957, 7.153]]}}, "structure_relaxed_by_dft": {"cubic_cell_side_angstrom": 10.508, "positions_angstrom": {"N": [[3.267, 1.247, 8.598], [2.196, 6.854, 9.121]], "O": [[3.451, 4.936, 0.27], [1.703, 4.034, 9.024], [2.981, 6.479, 2.108], [0.224, 6.582, 6.555], [4.744, 8.369, 4.969], [6.963, 7.053, 5.473], [5.868, 0.346, 8.563], [0.619, 3.85, 6.413], [4.548, 0.328, 3.862], [1.952, 0.675, 0.524], [6.175, 6.47, 0.982], [4.444, 5.651, 5.159], [3.724, 3.104, 5.107], [5.156, 2.693, 7.476], [6.465, 9.554, 0.963], [5.169, 2.321, 10.211], [1.761, 9.447, 9.047], [9.289, 3.515, 9.513], [9.031, 6.255, 9.634], [3.077, 8.911, 2.976], [2.386, 4.759, 3.617], [7.303, 2.799, 1.521], [4.899, 4.467, 2.888], [9.436, 5.062, 4.869], [7.712, 5.299, 3.062], [3.745, 5.008, 7.972], [0.74, 0.256, 3.939], [8.106, 0.991, 7.275], [2.368, 3.161, 1.749], [0.055, 9.427, 6.228], [4.038, 8.738, 10.27], [1.649, 8.394, 0.865], [7.907, 0.462, 2.745], [8.878, 4.759, 7.368], [0.57, 1.337, 9.042], [6.954, 3.972, 5.346], [6.564, 9.634, 6.341], [1.146, 1.386, 6.234], [5.338, 7.446, 7.479], [8.679, 2.816, 3.767], [2.598, 9.687, 5.487], [9.157, 9.212, 1.169], [7.767, 9.037, 8.611], [0.828, 5.075, 1.336], [7.585, 8.291, 3.021], [0.633, 7.819, 3.075], [9.925, 1.808, 1.729], [6.877, 4.808, 9.055]], "Si": [[1.075, 10.431, 5.512], [8.093, 4.301, 4.259], [4.901, 1.682, 8.757], [7.739, 9.501, 1.946], [3.896, 4.444, 4.196], [10.137, 5.121, 6.36], [2.542, 8.251, 9.939], [2.753, 5.266, 9.301], [3.757, 9.552, 4.331], [2.403, 4.844, 1.823], [2.065, 7.756, 2.346], [1.975, 0.554, 9.384], [8.401, 1.992, 2.32], [5.951, 8.116, 6.13], [8.519, 4.866, 9.017], [7.176, 10.276, 7.777]], "Sr": [[9.371, 6.545, 1.506], [4.439, 0.496, 1.288], [5.97, 1.678, 5.307], [10.129, 8.157, 8.447], [0.959, 2.802, 3.953], [9.314, 7.897, 4.826], [2.804, 7.095, 6.61]], "Y": [[5.796, 4.995, 7.02], [0.434, 10.22, 1.867], [0.725, 3.02, 0.25], [6.065, 8.005, 9.933], [5.964, 6.615, 3.217], [5.77, 4.215, 0.712], [9.817, 2.257, 7.615], [2.725, 2.957, 7.19]]}}, "run_times": ["a learned potential's quench at 7 K/ps in LAMMPS, 4 melts to a run, 4 runs (399 to 401 atoms): 2,918 to 4,531 s each on 4 vCPUs (AMD EPYC, Intel Xeon).", "a learned potential's quench of 6 small cells in LAMMPS (81 atoms): 223 s on 4 vCPUs (Intel Xeon).", "r²SCAN relaxation, 6 runs (78 to 81 atoms): 24 to 45 s each on 16 vCPUs (AMD EPYC, Intel Xeon).", "r²SCAN single point, 6 runs (78 to 81 atoms): 6 to 19 s each on 16 vCPUs (AMD EPYC, Intel Xeon).", "HSE06 single point, 6 runs (78 to 81 atoms): 13 to 42 s each on 16 vCPUs (AMD EPYC, Intel Xeon)."]}